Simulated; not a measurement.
{"material": "P4/nmm PrSF(001) on Pnma La₂S₃(100)", "family": "junctions of semiconductors and insulators", "design": {"substrate": "La2S3", "film": "PrSF", "fit": 1}, "method": "Our DFT code. r²SCAN+rVV10 with PAW at 480 eV and a dipole correction, on two stoichiometric slabs that meet at one interface, in vacuum. A metal's slab is about 12 Å thick, and another's about 18 to 22 Å, or less in the densest crystals. The learned potential PET-MAD, with D3, thins the strained film, relaxes each slab's far face, and searches the placings of a few stored endings. It moves a magnetic metal, and some other magnets, only as a whole, and those thin as a usual metal does. For up to three pairs of endings, DFT then relaxes up to 6 Å on each side of the interface, with the rest of the film rigid, and the same atoms of each slab alone. The values are those of the pair with the highest work of separation less the cost of its two cuts, which is the potential's less what the bare slabs gain in DFT. Band edges are the unstrained bulk crystals' in HSE06, plus spin–orbit shifts from r²SCAN in VASP where an element is as heavy as Cu (in a magnet, only with Se, Br, Te or I). They are lined up by the atoms' potentials in each slab's middle, and followed to the interface along any field there. Where a metal's carriers enter r²SCAN's own bands, they are read just behind the relaxed atoms. The crystals were relaxed once beforehand in VASP's r²SCAN+rVV10, and PET-MAD ranked their faces.", "check_against_measurements": {"summary": "The valence offsets were compared with published measurements on 103 pairs, whatever face was measured, and the conduction offsets on 40, many of them derived from measured gaps. They were 0.91 and 0.93 eV off (root mean square). Half of the valence offsets were within 0.38 eV, but 19 missed by over 1 eV, and the worst by 3.9 eV. Sorted afterwards, those with a face that is said to be made neutral by a partly filled plane, or with a warning of a field, did no better than predicting no change, and those with a gap of over 6 eV were about 1.2 eV off. The work and the dipole are unchecked. About a fifth of the library was added after this comparison: most of its magnets, ordered alloys and semimetals, every crystal of over 24 atoms, and those with Pr, Nd or a noble gas.", "properties": {"valence offset": {"bar": "missed, with a mean error in a change of 0.92 eV, against a bar of 0.35 and 1.76 for predicting no change", "least_change_taken_as_resolved": "0.95 eV"}, "conduction offset": {"bar": "missed, with a mean error in a change of 0.70 eV, against a bar of 0.35 and 1.42 for predicting no change", "least_change_taken_as_resolved": "0.95 eV"}}}, "no_result": "The band edges of bulk La₂S₃ couldn't be calculated, so no DFT was run on the interface. The electrons did not reach self-consistency.", "run_times": ["structure search with the learned potential PET-MAD and D3 (132 atoms): 200 s on 16 vCPUs (AMD EPYC).", "r²SCAN+rVV10 potentials and edges of a bulk crystal in our DFT code, 2 runs (6 to 20 atoms): 6 to 9 s each on 16 vCPUs (AMD EPYC, Intel Xeon).", "HSE06 band edges of a bulk crystal in our DFT code (20 atoms): 6 s on 60 vCPUs (AMD EPYC).", "HSE06 band edges of a bulk crystal in our DFT code (6 atoms): 21 s on 16 vCPUs (Intel Xeon)."]}